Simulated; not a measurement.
{"formula": "Ra2USe4", "space_group": "Pbam", "property": "magnetic ordering temperature, exchange couplings and magnons", "method": {"name": "r²SCAN+rVV10 fit to collinear orders' energies, with a classical Monte Carlo", "program": "The DFT code and UppASD 6.0.2", "known_error": "Our tests had too few crystals with such spins to give its error."}, "notes": ["These values belong to the calculated collinear order, which may well not be the real one, and another order would have others.", "The couplings are from the energies of collinear orders, with the relaxed crystal held. 13 runs were made, in cells of up to 28 atoms. The k-meshes have 20 to 40 points.", "The Curie–Weiss temperature is much rougher than an ordering temperature, and can have the wrong sign where couplings compete.", "With the same couplings, quantum spins S would have mean-field and Curie–Weiss temperatures (S + 1)/S times as large as these classical ones.", "The remaining notes are on the crystal's structure and ground state.", "Nearly all the compounds of Ra from which the hull is built are copies of like elements' compounds, so a missing competing phase is likelier than usual.", "A partly filled 5f shell has several states in r²SCAN, and a calculation can end in one that is up to 0.1 eV per atom above the lowest, with another gap and another ranking of the magnetic orders.", "The ground state's moments on uranium are the spins alone, without the orbital moments that spin–orbit coupling brings. The real moments on uranium, and their order, may be quite different, or they may vanish.", "r²SCAN puts the filled 5f levels of uranium too high and the empty ones too low, so the real gap may be much wider than r²SCAN's.", "With spin–orbit coupling a gap in r²SCAN+rVV10 is usually too narrow, so it needn't be nearer the real one than the gap without.", "r²SCAN+rVV10 can choose the wrong magnetic order, or give one to a crystal that really has none."], "caution": "Some of these results are doubtful; see the notes after them.", "structure": {"cell": {"a": 8.222, "b": 13.026, "c": 4.547}, "sites": [["Ra", "4g", 0.0798, 0.3214, 0], ["U", "2b", 0, 0, 0.5], ["Se", "4g", 0.2119, 0.0529, 0], ["Se", "4h", 0.1318, 0.8042, 0.5]], "relaxed_in": "r²SCAN+rVV10", "starting_structure": "a guess, made by putting other elements into another crystal's structure, with its cell estimated from like compounds, by learned potentials and a fit to DFT's volumes"}, "values": {"neel_temperature_K": null}, "ground_state": {"method": "r²SCAN+rVV10", "program": "dft", "energy_above_hull_meV_per_atom": 27, "magnetic_order": "antiferromagnetic", "kind_of_order_is_decided_in_this_method": false}, "notes_on_the_results": {"notes": ["Because of the f moments of U, none of the figures below is given as a value.", "They are fitted to E = −Σ J e·e over pairs of unit vectors, so a positive J favours parallel spins. There are 4 couplings, out to 8.9 Å, which take in those of longer bonds. Of the couplings, 1 is too small to tell from none, and taken as none. The model lacks a coupling between spins two steps apart along a row of neighbours, at 9.1 Å, which no order in a merely doubled cell can show. The fit misses the energies by 0.04 meV per spin, where those energies span 180 meV per spin. The spins are U 2.0 μB, by the orders' net moments. Spin–orbit coupling is left out, and the functional describes the f moments of U badly, so what follows may be far from the truth.", "The chief couplings in meV, each with the first atom's number of such neighbours and how their spins lie: U–U +87.9 (2 at 4.55 Å, parallel), −0.28 (4 at 7.70 Å, opposed), +0.05 (8 at 8.94 Å, opposed).", "All of one atom's couplings add up to: U +177 meV. In such a sum each counts as positive where it favours this order. In the model, parallel spins lie 0.71 meV per spin above this order, with the structure held.", "In the model this order is stable against every small turn, so no spiral, canting or other order lies lower. But the coupling that the model lacks, two steps along a row, can turn such an order into a spiral, and usually lowers the ordering temperature. So a spiral isn't ruled out for the crystal.", "In a classical Monte Carlo (UppASD) it orders at 59 K, against 683 K in mean field. Its couplings of over a twentieth of the strongest join the spins only into chains. The Monte Carlo's figure then rests on what little holds the order together, and on the shape of the sample that was simulated, so it isn't given as a value. Whether and where the real crystal orders would also depend on quantum fluctuations and on the anisotropy, which is left out. The Curie–Weiss temperature is +678 K for these classical spins.", "Magnons, by UppASD's linear spin-wave theory without anisotropy: their band is 352 meV wide, and a softer mode lies below the long waves, so no speed is given for them.", "The remaining notes are on the crystal's structure and ground state.", "The magnetic order is undecided, since the lowest states are too close to rank with confidence."]}, "run_times": {"this_property": ["r²SCAN+rVV10 single point, 13 runs (spin-polarised): from 2.1 min to 13 min (both of those: 14 atoms, 40 k-points) on 16 vCPUs (Intel Xeon), summing to 73 min.", "UppASD, classical Heisenberg Monte Carlo temperature scan with the model's ground state and spin waves (2 spins and 14 couplings per cell, supercells of some thousands of spins): 27 s on 16 vCPUs (AMD EPYC).", "Together these used 20 vCPU-hours."]}}